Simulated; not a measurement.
{"property": "segregation of a dopant, solute or vacancy to a planar fault", "host": "AlN", "host_structure": "zinc-blende", "fault": "intrinsic stacking fault on (1 1 1)", "guest": "a vacancy of N, at a charge of +1", "series": ["Guests on sites of N at the intrinsic stacking fault on (1 1 1) in zinc-blende AlN"], "definition": "A segregation energy is that of the cell with the guest at a site, less that with it at the reference, 12.9 Å from the fault's middle. A negative one means that the fault binds the guest. The cell has a uniform background of opposite charge, and no free carriers. The record is for this charge alone, which needn't be the stable one. The fault is polar: in r²SCAN an electron's potential energy steps by +0.516 eV across it, as the height rises towards the cation face. So a positive guest lies 0.516 eV higher anywhere below the fault, until free carriers screen the step. Its energies are shifted to count from the crystal on the other side, with the repeated cell's own field taken out. Every method takes r²SCAN's step, so they agree more than they otherwise would. ", "method": "r²SCAN in VASP 6.6.1, with plane waves and PAW, in a fixed periodic cell of 264 sites, in which the faults lie 28 Å apart and the guest 10.7 Å from its images. The learned potential PET-MAD, which knows no charge, relaxed 18 starts, with the guest or its neighbours pushed off each site. r²SCAN relaxed every atom, from each ideal site, shaken and without symmetry. It took the PAW files N and Al, and our own optimiser moved the atoms. Any Bader charges are critic2's, on VASP's grid, and any moments are within the PAW spheres. The plane waves had a cutoff of 500 eV, with Gaussian smearing of 0.01 eV, and energies are taken to zero width. The k-mesh was 2×2×1, shifted off Γ. Each final structure was run with and without spin, unless it had closed shells and a gap of over 0.4 eV, and the lower state kept. HSE06 and PBEsol repeated the main sites as single points on r²SCAN's structures, at 500 and 500 eV. The structures were scaled by 1.002 for PBEsol, which brings the pure host to that functional's own volume. HSE06 began from r²SCAN's spin, at the one k-point (¼, ¼, ¼) and with a coarser grid for the orbitals, and its energies add r²SCAN's change from those to its own mesh and grid. There is no spin–orbit coupling, and no vibration or temperature. Neighbours are listed out to 2.31 Å, or to 1.22 times the nearest one's distance if that is more. The clean fault's and the perfect crystal's values are from smaller cells, with their own meshes and cutoffs. VASP's warning BRMIX is harmless where it comes from starting a charged cell with neutral atoms' densities.", "known_errors": "No segregation energy has been checked against a measurement. Wider or longer cells moved ten guests' energies by 0.003 eV (3%) on average, and at most by 0.019. A search with about three times the starts, and harder shakes, changed one of 32 cases drawn at random by over 0.01 eV: an interstitial H, by 0.08. None of those guests had a lone pair. Any checks and tests that are quoted were made in another program, our DFT code, on like cells. On 33 cases in semiconductors, the two programs' segregation energies differed on average by 0.005 eV (2%) in r²SCAN and 0.004 (2%) in HSE06, and at most by 0.04 of 1.5 eV.", "segregation_energy_on_the_site_nearest_the_fault's_middle_eV": {"r2SCAN": 0.332, "HSE06": 0.34, "PBEsol": 0.339}, "agreement": "The methods agree on the sign. They span 0.008, or 2% of their mean size.", "lowest_site_near_the_fault": {"height_ang": 4.71, "segregation_energy_eV": {"r2SCAN": 0.007, "HSE06": 0.004, "PBEsol": 0.016}}, "sites": [{"height_ang": -0.31, "segregation_energy_eV": {"r2SCAN": 0.332, "HSE06": 0.34, "PBEsol": 0.339}, "r2SCAN": {"without_the_guest": {"stacking": "hexagonal", "neighbours_ang": "4 Al at 1.886"}, "neighbours_ang": "4 Al at 1.941", "gap_on_a_mesh_that_misses_the_band_edges_eV": 3.95}}, {"height_ang": 2.19, "segregation_energy_eV": {"r2SCAN": 0.115, "HSE06": 0.117, "PBEsol": 0.127}, "r2SCAN": {"without_the_guest": {"stacking": "hexagonal", "neighbours_ang": "4 Al at 1.887"}, "neighbours_ang": "3 Al at 1.941, 1 Al at 1.952", "gap_on_a_mesh_that_misses_the_band_edges_eV": 3.93}}, {"height_ang": -2.82, "segregation_energy_eV": {"r2SCAN": 0.481}, "r2SCAN": {"without_the_guest": {"stacking": "cubic", "neighbours_ang": "4 Al at 1.891"}, "neighbours_ang": "3 Al at 1.946, 1 Al at 1.977", "gap_on_a_mesh_that_misses_the_band_edges_eV": 3.78}}, {"height_ang": 4.71, "segregation_energy_eV": {"r2SCAN": 0.007, "HSE06": 0.004, "PBEsol": 0.016}, "r2SCAN": {"without_the_guest": {"stacking": "cubic", "neighbours_ang": "3 Al at 1.890, 1 Al at 1.895"}, "neighbours_ang": "3 Al at 1.947, 1 Al at 1.996", "gap_on_a_mesh_that_misses_the_band_edges_eV": 3.79}}, {"height_ang": 12.27, "segregation_energy_eV": {"r2SCAN": 0.001}, "r2SCAN": {"without_the_guest": {"stacking": "cubic", "neighbours_ang": "4 Al at 1.891"}, "neighbours_ang": "3 Al at 1.948, 1 Al at 1.979", "gap_on_a_mesh_that_misses_the_band_edges_eV": 3.74}}, {"height_ang": -12.9, "role": "the reference", "stands_at_eV": 0.516, "r2SCAN": {"without_the_guest": {"stacking": "cubic", "neighbours_ang": "4 Al at 1.891"}, "neighbours_ang": "3 Al at 1.949, 1 Al at 1.976", "gap_on_a_mesh_that_misses_the_band_edges_eV": 3.74}}], "clean_fault_r2SCAN": {"energy_mJ_per_m2": -166, "expansion_along_the_normal_ang": -0.045, "volume_for_each_site_ang3": 10.4}, "perfect_crystal_r2SCAN": {"space_group": "F-43m (216)", "unstrained_cell_to_which_the_indices_refer": {"a_ang": 4.368, "b_ang": 4.368, "c_ang": 4.368, "alpha": 90.0, "beta": 90.0, "gamma": 90.0}, "bulk_modulus_at_fixed_shape_and_sites_GPa": 212, "unstrained_gap_on_its_own_denser_mesh_eV": 3.94}, "structures_r2SCAN": {"about": "The atoms are those nearest the guest, in Å from it, with z along the fault's normal.", "cell_ang": [[9.265, -5.349, 0.0], [0.0, 10.698, 0.0], [0.0, 0.0, 27.693]], "at_a_height_of_-0.31_ang": ["Al -0.001 -0.001 -1.938", "Al 1.589 0.917 0.629", "Al -0.001 -1.838 0.629", "Al -1.592 0.917 0.629", "N 1.535 0.886 2.487", "N -0.001 -1.774 2.487", "N -1.537 0.886 2.487", "N 1.540 0.889 -2.496", "N -1.542 0.889 -2.496", "N -0.001 -1.780 -2.496", "N 1.534 2.668 -0.008", "N 3.078 -0.006 -0.008", "N -1.536 2.668 -0.008", "N 1.543 -2.665 -0.008", "N -1.545 -2.665 -0.008", "N -3.080 -0.007 -0.008", "Al -0.001 0.000 3.130"], "at_the_reference": ["Al -1.592 -0.918 0.646", "Al 1.593 -0.918 0.646", "Al 0.000 1.840 0.646", "Al 0.000 0.001 -1.976", "N -1.536 -0.886 2.510", "N 1.536 -0.886 2.510", "N 0.000 1.774 2.510", "N -1.536 -2.667 -0.008", "N 1.537 -2.667 -0.008", "N -3.078 0.005 -0.008", "N 3.079 0.005 -0.008", "N -1.542 2.666 -0.008", "N 1.543 2.666 -0.008", "N 0.000 -1.781 -2.513", "N 1.544 0.892 -2.513", "N -1.543 0.892 -2.513"]}, "run_times": ["r²SCAN relaxation of the perfect crystal, in VASP (2 atoms): 113 s on 16 vCPUs (Intel Xeon).", "r²SCAN relaxation of a fault, with single points of it and of the perfect crystal, in VASP, 2 runs (22 to 40 atoms): 637 to 1,898 s each on 32 vCPUs (AMD EPYC, Intel Xeon).", "a search of a guest's sites and forms on the learned potential PET-MAD (264 atoms): 117 s on 16 vCPUs (Intel Xeon).", "r²SCAN runs of the wide cell without a guest, in VASP, 2 runs (264 atoms): 1,183 to 8,122 s each on 32 vCPUs (AMD EPYC).", "r²SCAN relaxation and single point of a guest at one site, in VASP, 6 runs (263 atoms): 3,529 to 5,621 s each on 32 vCPUs (AMD EPYC, Intel Xeon).", "HSE06 single points on r²SCAN's structures, in VASP, 4 runs (263 atoms): 3,035 to 4,038 s each on 32 vCPUs (AMD EPYC, Intel Xeon).", "PBEsol search for the perfect crystal's volume, in VASP (2 atoms): 26 s on 16 vCPUs (AMD EPYC).", "PBEsol single points on r²SCAN's structures, in VASP, 4 runs (263 atoms): 430 to 746 s each on 32 vCPUs (AMD EPYC, Intel Xeon)."]}